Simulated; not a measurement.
{"formula": "Bi2MgHfO6", "space_group": "R3", "property": "elastic stiffness", "method": {"name": "r²SCAN, from the stresses under strains of about 1% with the atoms relaxed, at 0 K", "program": "dft", "known_error": "In our tests of r²SCAN on semiconductors and insulators without moments, the bulk modulus was typically 6% from the measured one (167 crystals), and the shear modulus 4%, mostly too high (57)."}, "notes": ["The constants are the independent ones, in Voigt's notation, with x along a and y in the plane of a and b.", "The first three moduli are a polycrystal's, as Hill's means of Reuss's and Voigt's bounds, and they give the sound speeds and the Debye temperature. The hydrostatic bulk modulus is a single crystal's, in the limit of zero pressure. The minimum conductivity is Cahill's estimate of what vibrations alone would carry in the same solid fully disordered, at high temperature, and isn't the crystal's.", "An elastically stable crystal can still have unstable vibrations.", "The values leave out spin–orbit coupling.", "The remaining notes are on the crystal's structure and ground state.", "With spin–orbit coupling a gap in r²SCAN is usually too narrow, so it needn't be nearer the real one than the gap without."], "caution": "Some of these results are doubtful; see the notes after them.", "values": {"bulk_modulus_GPa": 87.4, "shear_modulus_GPa": 37.6, "young_modulus_GPa": 98.6, "poisson_ratio": 0.31, "elastically_stable": true, "elastic_constants_GPa": {"C11": 183, "C12": 93.2, "C13": 32.6, "C33": 133, "C44": 36.0, "C14": 24.1, "C15": -0.1}, "density_g_per_cm3": 8.78, "hydrostatic_bulk_modulus_GPa": 84.1, "bulk_modulus_bounds_GPa": [84.1, 90.7], "shear_modulus_bounds_GPa": [29.1, 46.1], "universal_anisotropy_index": 3.0, "bulk_over_shear_modulus": 2.32, "young_moduli_along_x_y_z_GPa": [94.4, 94.4, 126], "linear_compressibilities_along_x_y_z_per_TPa": [2.9, 2.9, 6.09], "longitudinal_sound_speed_km_per_s": 3.96, "transverse_sound_speed_km_per_s": 2.07, "mean_sound_speed_km_per_s": 2.31, "debye_temperature_K": 289, "minimum_lattice_thermal_conductivity_W_per_m_K": 0.79}, "structure": {"cell": {"a": 5.723, "c": 14.336}, "sites": [["Bi", "3a", 0, 0, 0], ["Bi", "3a", 0, 0, 0.4974], ["Mg", "3a", 0, 0, 0.7142], ["Hf", "3a", 0, 0, 0.2148], ["O", "9b", 0.0991, 0.3613, 0.7781], ["O", "9b", 0.1048, 0.7502, 0.2783]], "relaxed_in": "r²SCAN", "starting_structure": "a guess, made by putting other elements into a known structure and scaling its cell"}, "ground_state": {"method": "r²SCAN", "program": "dft", "energy_above_hull_meV_per_atom": 39, "magnetic_order": "none"}, "notes_on_the_results": {"notes": ["The crystal is so anisotropic that its polycrystal's shear modulus, and what follows from that, is only a rough guide.", "The remaining notes are on the crystal's structure and ground state.", "Without spin–orbit coupling, a wide gap in r²SCAN of an oxide of Bi is typically within about 10% of the measured edge of absorption."]}, "run_times": {"this_property": ["r²SCAN relaxation in a fixed cell for the elastic constants, 4 runs (10 atoms, 5×5×5 k-mesh, 6 steps): 17 to 21 s each on 16 vCPUs (AMD EPYC), summing to 76 s.", "r²SCAN relaxation in a fixed cell for the elastic constants (10 atoms, 5×5×5 k-mesh, 1 step): 10 s on 4 vCPUs (AMD EPYC).", "Together these used 21 vCPU-minutes."]}}